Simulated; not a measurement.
{"property": "how strain changes a point defect's energies", "host": "silicon", "formula": "Si", "defect": "C on a site of Si paired with Zn on a site of Si", "symbol": "C_Si–Zn_Si", "method": "Plane-wave PAW DFT, in a supercell of 256 sites with one k-point away from Γ, Gaussian smearing of 0.01 eV and no symmetry, at 0 K and without vibrations, dispersion or spin–orbit coupling. Each charge starts from its own lowest site, structure and spin, which a search of many sites, rebonded shapes and random moves had found in r²SCAN and HSE06, without strain and with an older build. Other low shapes or spins were tried again here, and any that came lower was taken. HSE06 relaxed the atoms to 0.005 eV/Å without strain, and to 0.01 at each strain of the series. DD-r²SCAN and r²SCAN each moved the atoms again, without strain. Each method has its own lattice and elastic constants, and its cutoff's middle is 390 eV in HSE06, 450 eV in DD-r²SCAN and 450 eV in r²SCAN. DD-r²SCAN is a dielectric-dependent global hybrid on r²SCAN, whose 8.5% of exact exchange is the inverse of r²SCAN's optical permittivity. G₀W₀ gives only the slope of the host's gap, on r²SCAN's orbitals and lattice and among 6×6×6 k-points, and warned that its gap or screening isn't converged. Each relaxed cell was searched for lower electronic states, with an open shell's net spin held. A strained one starts from the unstrained structure and magnetic order, so another form may come lower under strain. Dipoles come from the stress less the perfect supercell's, averaged over the defect's own symmetry. Charged formation energies have Kumagai and Oba's correction, with r²SCAN's static permittivity and its slope in the strain. Their dipoles take the band edge's own slope, in place of the program's estimated offset.", "known_error": "Against measurements, and as a share of their mean size, HSE06 missed the volumes of 12 dopants in Si, Ge, GaAs and diamond by 20% on average, the pressure shifts of 16 levels in Si, Ge, GaAs and InP by 19%, and the traceless dipoles of 6 defects in Si and diamond by 26%, with every clear sign right. Most of those levels' shifts are largely the band's own. No other host was checked, and so no oxide or nitride.", "definitions": "Strain and stress are positive in tension. The conventional cell's a lies along x and its b in the plane of x and y, and tensors are listed as xx, yy, zz, yz, xz and xy. The elastic dipole is minus the formation energy's slope in the strain, with the atoms' chemical potentials fixed. The relaxation volume is that energy's slope in the pressure, where 1 Å³ is 6.24 meV/GPa. It's the crystal's change of volume at a fixed number of sites. An atom's listed neighbours are only its nearest, and may leave out bonds that are over about a tenth longer. A charged defect's values depend on where its electrons go, and have the Fermi level tied to the valence band's top unless they name the conduction band. Where a strain splits either edge, dipoles and slopes take its mean, while the series takes the highest valence state and the lowest conduction one. Under biaxial strain the crystal is a film on the named plane with a free face, and under uniaxial stress a bar along the named direction with free sides, both by linear elasticity. Slopes are for the printed orientation under each equivalent plane or direction. The series takes at each sign the one that lowers the energy most, as if the defect could turn. Each charge is oriented and turned by itself, so the difference of two charges' printed slopes needn't be a level's.", "notes": ["At the charge 0: Another spin lay close in the search, so the spin is uncertain."], "host_crystal": {"space_group": "Fd-3m", "a_b_c_Å": {"HSE06": [5.439, 5.439, 5.439], "DD-r²SCAN": [5.438, 5.438, 5.438], "r²SCAN": [5.444, 5.444, 5.444]}, "volume_per_atom_Å3": {"HSE06": 20.11, "DD-r²SCAN": 20.1, "r²SCAN": 20.17}, "bulk_modulus_GPa": {"HSE06": 98, "DD-r²SCAN": 99, "r²SCAN": 97}, "elastic_constants_in_HSE06_GPa": {"C11": 169, "C12": 63, "C44": 81}, "band_gap_eV": {"HSE06": 1.14, "DD-r²SCAN": 1.13, "r²SCAN": 0.77}, "gap_under_pressure_meV_per_GPa": {"HSE06": -17.8, "DD-r²SCAN": -17.0, "r²SCAN": -17.7, "G₀W₀": -15.4}, "dipole_to_add_per_unit_charge_for_the_conduction_band_in_HSE06_eV": [-1.7, -1.7, -1.7, 0.0, 0.0, 0.0]}, "states": [{"charge": 0, "net_spin_μB": 2, "structure_in_HSE06": {"point_group_within_0.04_Å": "3m", "in_words": "One Zn has 1 C at 2.08 Å and 3 Si at 2.56 Å, and lies 0.51 Å from a site of Si, which in the perfect crystal has 4 neighbours at a mean 2.35 Å. One C has 3 Si at 1.94 Å and 1 Zn at 2.08 Å, and lies 0.23 Å from a site of Si, which in the perfect crystal has 4 neighbours at a mean 2.35 Å. The host's other largest moves are Si by 0.35 Å, Si by 0.35 Å and Si by 0.35 Å. The largest moments, in μB, are 0.25 on Zn, 0.25 on Si, 0.25 on Si and 0.25 on Si.", "nearest_atoms_Å": ["Zn -0.60 0.60 -0.60", "C 0.60 -0.60 0.60", "Si -0.63 -1.66 1.66", "Si 1.66 0.63 1.66", "Si 1.66 -1.66 -0.63", "Si -2.25 -0.44 -2.25", "Si 0.44 2.25 -2.25", "Si -2.25 2.25 0.44"]}, "Bader_charges_and_volumes_in_HSE06": "Zn +0.44 e and 16.7 Å³; C -2.38 e and 19.0 Å³", "elastic_dipole_eV": {"HSE06": [-12.5, -12.5, -12.5, -3.8, 3.8, -3.8], "DD-r²SCAN": [-13.0, -13.0, -13.0, -3.7, 3.7, -3.7], "r²SCAN": [-13.1, -13.1, -13.1, -3.6, 3.6, -3.6]}, "relaxation_volume_Å3": {"HSE06": -20.4, "DD-r²SCAN": -21.1, "r²SCAN": -21.6}, "slopes_of_the_formation_energy": {"meV_per_%_of_biaxial_strain": {"(0 0 1), (0 1 0), (1 0 0)": {"HSE06": 157, "DD-r²SCAN": 165, "r²SCAN": 165}}, "meV_per_%_of_strain_under_uniaxial_stress": {"[1 1 0], [1 0 -1], [0 1 1]": {"HSE06": 114, "DD-r²SCAN": 117, "r²SCAN": 116}, "[1 -1 0], [1 0 1], [0 1 -1]": {"HSE06": 33, "DD-r²SCAN": 38, "r²SCAN": 39}}}}, {"charge": -1, "net_spin_μB": 1, "structure_in_HSE06": {"point_group_within_0.04_Å": "m", "in_words": "One C has 3 Si at 1.93 to 1.94 Å and 1 Zn at 2.12 Å, and lies 0.23 Å from a site of Si, which in the perfect crystal has 4 neighbours at a mean 2.35 Å. One Zn has 1 C at 2.12 Å and 2 Si at 2.44 Å, and lies 0.48 Å from a site of Si, which in the perfect crystal has 4 neighbours at a mean 2.35 Å. The host's other largest moves are Si by 0.36 Å, Si by 0.36 Å and Si by 0.35 Å. The largest moments, in μB, are 0.28 on Si and 0.12 on Zn.", "nearest_atoms_Å": ["C -0.59 0.59 -0.64", "Zn 0.59 -0.59 0.64", "Si -1.65 -0.64 -1.68", "Si 0.64 1.65 -1.68", "Si -1.65 1.65 0.59", "Si -0.43 -2.25 2.11", "Si 2.25 0.43 2.11", "Si 2.25 -2.25 -0.48"]}, "Bader_charges_and_volumes_in_HSE06": "C -2.41 e and 19.1 Å³; Zn +0.43 e and 16.2 Å³", "elastic_dipole_eV": {"HSE06": [-12.1, -12.1, -15.5, -3.4, 3.4, -0.1], "DD-r²SCAN": [-12.5, -12.5, -15.9, -3.4, 3.4, 0.0], "r²SCAN": [-12.5, -12.5, -15.9, -3.3, 3.3, 0.1]}, "relaxation_volume_Å3": {"HSE06": -21.6, "DD-r²SCAN": -22.1, "r²SCAN": -22.6}, "relaxation_volume_with_the_Fermi_level_at_the_conduction_band_Å3": {"HSE06": -18.8, "DD-r²SCAN": -19.4, "r²SCAN": -19.7}, "slopes_of_the_formation_energy": {"meV_per_%_of_biaxial_strain": {"(0 0 1)": {"HSE06": 127, "DD-r²SCAN": 134, "r²SCAN": 134}, "(0 1 0), (1 0 0)": {"HSE06": 186, "DD-r²SCAN": 193, "r²SCAN": 192}}, "meV_per_%_of_strain_under_uniaxial_stress": {"[1 1 0]": {"HSE06": 60, "DD-r²SCAN": 62, "r²SCAN": 62}, "[1 -1 0]": {"HSE06": 59, "DD-r²SCAN": 63, "r²SCAN": 64}, "[1 0 -1], [0 1 1]": {"HSE06": 123, "DD-r²SCAN": 126, "r²SCAN": 125}, "[1 0 1], [0 1 -1]": {"HSE06": 50, "DD-r²SCAN": 54, "r²SCAN": 55}}}}, {"charge": -2, "net_spin_μB": 0, "structure_in_HSE06": {"point_group_within_0.04_Å": "3m", "in_words": "One C has 3 Si at 1.92 Å and 1 Zn at 2.16 Å, and lies 0.23 Å from a site of Si, which in the perfect crystal has 4 neighbours at a mean 2.35 Å. One Zn has 1 C at 2.16 Å and 3 Si at 2.43 Å, and lies 0.43 Å from a site of Si, which in the perfect crystal has 4 neighbours at a mean 2.35 Å. The host's other largest moves are Si by 0.37 Å, Si by 0.37 Å and Si by 0.37 Å.", "nearest_atoms_Å": ["C -0.62 0.62 0.62", "Zn 0.62 -0.62 -0.62", "Si -1.66 -0.62 1.66", "Si -1.66 1.66 -0.62", "Si 0.62 1.66 1.66", "Si 2.16 0.47 -2.16", "Si 2.16 -2.16 0.47", "Si -0.47 -2.16 -2.16"]}, "Bader_charges_and_volumes_in_HSE06": "C -2.43 e and 19.1 Å³; Zn +0.41 e and 15.7 Å³", "elastic_dipole_eV": {"HSE06": [-13.7, -13.7, -13.7, 0.8, -0.8, -0.8], "DD-r²SCAN": [-14.0, -14.0, -14.0, 0.7, -0.7, -0.7], "r²SCAN": [-13.9, -13.9, -13.9, 0.7, -0.7, -0.7]}, "relaxation_volume_Å3": {"HSE06": -22.4, "DD-r²SCAN": -22.7, "r²SCAN": -23.1}, "relaxation_volume_with_the_Fermi_level_at_the_conduction_band_Å3": {"HSE06": -16.7, "DD-r²SCAN": -17.3, "r²SCAN": -17.4}, "slopes_of_the_formation_energy": {"meV_per_%_of_biaxial_strain": {"(0 0 1), (0 1 0), (1 0 0)": {"HSE06": 172, "DD-r²SCAN": 178, "r²SCAN": 177}}, "meV_per_%_of_strain_under_uniaxial_stress": {"[1 1 0], [1 0 1], [0 1 -1]": {"HSE06": 89, "DD-r²SCAN": 91, "r²SCAN": 90}, "[1 -1 0], [1 0 -1], [0 1 1]": {"HSE06": 72, "DD-r²SCAN": 75, "r²SCAN": 75}}}}], "levels": [{"transition": "(0/-1)", "above_the_valence_band_eV": {"HSE06": 0.35, "DD-r²SCAN": 0.33, "r²SCAN": 0.17}, "growth_of_its_distance_from_the_valence_band_meV_per_GPa": {"HSE06": -7, "DD-r²SCAN": -7, "r²SCAN": -6}, "growth_of_its_distance_from_the_conduction_band_meV_per_GPa": {"HSE06": -10, "DD-r²SCAN": -10, "r²SCAN": -12}}, {"transition": "(-1/-2)", "above_the_valence_band_eV": {"HSE06": 0.67, "DD-r²SCAN": 0.65, "r²SCAN": 0.48}, "growth_of_its_distance_from_the_valence_band_meV_per_GPa": {"HSE06": -5, "DD-r²SCAN": -4, "r²SCAN": -3}, "growth_of_its_distance_from_the_conduction_band_meV_per_GPa": {"HSE06": -13, "DD-r²SCAN": -13, "r²SCAN": -14}}], "agreement_of_the_methods": "Each of the defect's volumes and slopes has 3 methods. Of the 21 that aren't close to zero, they agree on every sign, and their range is a median 5% of the largest size. They agree on the order of the charges' volumes.", "series_in_HSE06": {"hydrostatic_pressure": {"volume_change_%": [-1.5, 0.0, 1.5], "pressure_GPa": [1.52, 0.0, -1.42], "band_gap_eV": [1.109, 1.136, 1.162], "charge_0": {"change_in_formation_energy_meV": [-194, 0, 182], "mean_distance_from_Zn_to_its_1_nearest_C_Å": [2.065, 2.077, 2.088], "mean_distance_from_C_to_its_3_nearest_Si_Å": [1.934, 1.944, 1.954]}, "charge_-1": {"change_in_formation_energy_meV": [-205, 0, 192], "mean_distance_from_C_to_its_3_nearest_Si_Å": [1.924, 1.934, 1.943], "mean_distance_from_Zn_to_its_1_nearest_C_Å": [2.1, 2.115, 2.128]}, "charge_-2": {"change_in_formation_energy_meV": [-212, 0, 199], "mean_distance_from_C_to_its_3_nearest_Si_Å": [1.914, 1.923, 1.932], "mean_distance_from_Zn_to_its_1_nearest_C_Å": [2.14, 2.158, 2.177]}, "(0/-1)_above_the_valence_band_eV": [0.339, 0.35, 0.361], "(-1/-2)_above_the_valence_band_eV": [0.661, 0.668, 0.675]}, "biaxial_strain_on_(0 0 1)_unless_another_is_named": {"strain_%": [-2.0, -1.0, 0.0, 1.0, 2.0], "stress_GPa": [-3.92, -1.9, 0.0, 1.8, 3.49], "volume_change_per_unit_strain": 1.26, "band_gap_eV": [0.89, 1.015, 1.136, 0.965, 0.799], "rise_of_the_valence_top_beyond_its_mean_slope_meV": [97, 46, 0, 86, 169], "what_spin–orbit_coupling_would_add_to_that_rise_meV": [0, 0, 0, -14, -16], "charge_0": {"change_in_formation_energy_meV": [-365, -169, 0, 146, 272], "mean_distance_from_Zn_to_its_1_nearest_C_Å": [2.06, 2.068, 2.077, 2.086, 2.097], "mean_distance_from_C_to_its_3_nearest_Si_Å": [1.927, 1.935, 1.944, 1.952, 1.96]}, "charge_-1": {"plane": ["(0 1 0)", "(0 1 0)", null, "(0 0 1)", "(0 0 1)"], "change_in_formation_energy_meV": [-563, -266, 0, 34, 58], "mean_distance_from_C_to_its_3_nearest_Si_Å": [1.917, 1.925, 1.934, 1.941, 1.949], "mean_distance_from_Zn_to_its_1_nearest_C_Å": [2.089, 2.101, 2.115, 2.126, 2.138]}, "charge_-2": {"change_in_formation_energy_meV": [-563, -270, 0, -6, -19], "mean_distance_from_C_to_its_3_nearest_Si_Å": [1.908, 1.915, 1.923, 1.931, 1.938], "mean_distance_from_Zn_to_its_1_nearest_C_Å": [2.129, 2.144, 2.158, 2.173, 2.19]}, "(0/-1)_above_the_valence_band_eV": [0.153, 0.253, 0.35, 0.238, 0.136], "(-1/-2)_above_the_valence_band_eV": [0.669, 0.664, 0.668, 0.628, 0.591]}, "uniaxial_stress_along_[1 1 0]_unless_another_is_named": {"strain_%": [-1.0, 0.0, 1.0], "stress_GPa": [-1.76, 0.0, 1.7], "volume_change_per_unit_strain": 0.59, "band_gap_eV": [1.027, 1.136, 1.048], "rise_of_the_valence_top_beyond_its_mean_slope_meV": [74, 0, 40], "what_spin–orbit_coupling_would_add_to_that_rise_meV": [-13, 0, -5], "charge_0": {"direction": ["[1 1 0]", null, "[1 -1 0]"], "change_in_formation_energy_meV": [-119, 0, 30], "mean_distance_from_Zn_to_its_1_nearest_C_Å": [2.074, 2.077, 2.084], "mean_distance_from_C_to_its_3_nearest_Si_Å": [1.939, 1.944, 1.946]}, "charge_-1": {"direction": ["[1 0 -1]", null, "[1 0 1]"], "change_in_formation_energy_meV": [-227, 0, 9], "mean_distance_from_C_to_its_3_nearest_Si_Å": [1.929, 1.934, 1.937], "mean_distance_from_Zn_to_its_1_nearest_C_Å": [2.111, 2.115, 2.123]}, "charge_-2": {"direction": ["[1 1 0]", null, "[1 -1 0]"], "change_in_formation_energy_meV": [-239, 0, -10], "mean_distance_from_C_to_its_3_nearest_Si_Å": [1.919, 1.923, 1.926], "mean_distance_from_Zn_to_its_1_nearest_C_Å": [2.154, 2.158, 2.169]}, "(0/-1)_above_the_valence_band_eV": [0.242, 0.35, 0.329], "(-1/-2)_above_the_valence_band_eV": [0.656, 0.668, 0.649]}}, "run_times": ["r²SCAN relaxation and search for lower states of the perfect supercell, in the DFT code (256 atoms): 158 s on 16 vCPUs (AMD EPYC).", "r²SCAN relaxation, in the DFT code, 2 runs (256 atoms): 370 to 574 s each on 8 vCPUs (Intel Xeon).", "HSE06 relaxation and search for lower states of the perfect supercell, in the DFT code (256 atoms): 30 s on one H200.", "HSE06 relaxation, in the DFT code, 2 runs (256 atoms): 16 to 19 s each on one H100.", "HSE06 relaxation and search for lower states, in the DFT code, 3 runs (256 atoms): 40 to 75 s each on one H100.", "HSE06 relaxations and searches for lower states under strain of the perfect supercell, in the DFT code, 3 runs (256 atoms): 59 to 105 s each on one H100.", "HSE06 relaxations and searches for lower states under strain of the perfect supercell, in the DFT code, 4 runs (256 atoms): 56 to 65 s each on one H200.", "HSE06 relaxations and searches for lower states under strain, in the DFT code, 3 runs (256 atoms): 256 to 283 s each on one H100.", "DD-r²SCAN relaxation and search for lower states of the perfect supercell, in the DFT code (256 atoms): 47 s on one H200.", "DD-r²SCAN relaxation and search for lower states, in the DFT code, 3 runs (256 atoms): 51 to 64 s each on one H100.", "r²SCAN relaxation and search for lower states, in the DFT code, 3 runs (256 atoms): 360 to 867 s each on 16 vCPUs (Intel Xeon)."]}